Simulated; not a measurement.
{"property": "local vibrational modes of a defect", "host": "zircon, ZrSiO₄", "formula": "ZrSiO4", "defect": "F on a site of O paired with an interstitial H", "symbol": "F_O–H_i", "charge": "-1", "space_group_of_the_host": "I4_1/amd", "series": ["Local modes of an interstitial H paired with another defect, in zircon, ZrSiO₄", "Local modes of F_O–H_i in zircon, ZrSiO₄, by charge", "Local modes of F_O–H_i(-1) across hosts"], "method": "Every value is calculated by DFT, and not measured, in the plane-wave PAW program VASP 6.6.1, and is in the meta-GGA r²SCAN unless it's under another method's name. The cell has 96 sites, on the lattice of r²SCAN in our DFT code, with one mean-value k-point, a cutoff of 500 eV and the PAW files F_GW_new, H_GW, O_GW_new, Si and Zr_sv_GW. Its charge has a uniform background, and its forces no correction for that. Each run began with a rough one in PBEsol, from neutral atoms, whose mismatch in charge can set off a BRMIX warning there. The form and spin that it starts from were the lowest at this charge in HSE06, in a search of many sites, shapes and spins in our DFT code, on an earlier build, in which this charge is stable for some Fermi levels. That leaves out states whose carrier spreads into the host's bands. Such a search misses a lower form in about 4% of cases. r²SCAN relaxed that start, and moved each light atom (H#1 and F#2) by ±0.02 Å along three axes. The other force constants began as the perfect supercell's in r²SCAN, with guessed springs for new bonds. Those that a local mode needs were then calculated, by further moves along it, until at least 95% of it lay along calculated moves. That analysis is by our own code. To compare methods, the screened hybrid HSE06 and the GGAs PBEsol and RPBE were each set to relax the defect in that cell, and to move it there along the highest of those modes, up to three (only the highest of a degenerate set), allowing for a small change in their shape. As a check, r²SCAN did the same in a larger cell, of 180 sites. All keep that one lattice. Each method's own would change its values. A stretch's anharmonic levels solve Schrödinger's equation on r²SCAN's curve along that mode alone. That leaves out its coupling to bends, rotation and the neighbours' own motion, which matters most for H between two atoms or in a strong hydrogen bond. There is no dispersion term, spin–orbit coupling, temperature or zero-point expansion of the lattice.", "lab_check": "For modes of H, r²SCAN passed a check against 43 measured lines, mostly stretches, in Si, Ge, III–V and II–VI compounds and oxides. Taking the anharmonic fundamental where one is given, it was 3.3% off on average and 12% at worst, and its changes between defects in one host were 15% off, with the right sign in all 61 that were over 3%. Ten of those stretches have only a harmonic value, which was 5% too high on average. With the same anharmonic shifts, HSE06 was about 4% off (mostly too high), PBEsol 6% (mostly too low) and RPBE 3%. For modes of heavier atoms, r²SCAN passed a check against 45 measured lines in semiconductors, with none in an oxide. It found no mode for one. Its harmonic values of the rest were 2.0% off on average and 9% at worst, and its changes between defects in one host were 8% off, with the right sign in 269 of the 270 that were over 3%. HSE06 was about 2% off, and PBEsol and RPBE 3 to 4% too low. Over both H and heavier atoms, 45 isotope shifts were 4.6% off. Most of the measured lines were read in abstracts, reviews and tables, and no mode in a gap of the host's bands was among them.", "known_error": "In 95 defects in oxides, nitrides and other crystals with wide gaps, a cell of about twice this size changed local modes by 0.5% on average and 2.6% at most, but for one that relaxed otherwise. A 2×2×2 k-mesh changed those of about 120 defects by 0.2% on average and 3% at most. Harder PAW files at 950 eV changed 115 defects' modes by 0.5% on average and 7% at most. Moving every atom changed three defects' by at most 0.2%. A mode near a band's edge can count as local in one cell and not in another, and one can be missed if it's weakly localised, above all in a gap, or if it lies mostly on a displaced neighbour. Under 1,000 cm⁻¹ HSE06's values, which come from its forces, are now and then rough. ", "definitions": "A local mode here lies outside the perfect crystal's phonon bands (over 1% above their top, or in a gap and 2.5% clear of them), and has at least 30% of its kinetic energy on the light atoms and their neighbours. The defect's other atoms may have modes of their own, which are given apart, and only where they were calculated and lie over 2% above the bands. The point group is that of the atoms within about 3 Å of the defect, to 0.05 Å. Modes that it makes degenerate are given as one, at their mean, since the cell's shape and its k-points can split them, and can lower the point group too. Wavenumbers are harmonic unless they're called anharmonic, and are for each element's commonest isotope. Whether a mode shows in infrared absorption or Raman scattering isn't calculated. A light atom's force constants and own wavenumbers are with every other atom held, along its three principal axes, and aren't lines of a spectrum. Its quartiles are those of the wavenumbers among which its kinetic energy along that axis is shared once all atoms move. Inside the host's bands these are rough, since they rest mostly on the perfect crystal's force constants, and are no sharp lines. A small v is a vacancy.", "notes": ["In r²SCAN an empty level lies only 0.21 eV above a filled one of the same spin, which can soften its modes too much."], "structure_in_r²SCAN": {"shape": "One H lies between the sites, with 1 Si at 1.46 Å. One F lies 0.84 Å from a 3-fold site of O, with 1 Si at 1.98 Å, 1 H at 2.04 Å, 2 Zr at 2.28 Å and 3 O at 2.38 to 2.50 Å. Those two atoms are 2.04 Å apart.", "point_group": "C1", "atoms_Å": {"H#1": "0.000 0.000 0.000", "F#2": "-1.860 -0.042 0.848", "Si#3": "-0.874 1.088 -0.444", "Zr#4": "-1.073 -2.163 1.112", "Zr#5": "-1.086 1.158 2.625", "O#6": "-3.215 1.307 2.262", "O#7": "0.215 1.478 -1.649", "O#8": "-2.169 1.075 -1.470"}, "largest_force_left_eV/Å": 0.007}, "electrons_in_r²SCAN": {"net_spin_μB": 1, "moments_in_the_atoms'_spheres_μB": {"Zr#4": 0.38, "Zr#5": 0.11}, "least_gap_within_one_spin_at_the_k_point_eV": 0.21, "energies_of_other_net_spins_above_it_unrelaxed_eV": {"3 μB": 4.95}}, "top_of_the_host's_phonon_bands_in_r²SCAN": "1104 cm⁻¹, from the force constants of a perfect cell of 180 sites. Those lack the long-range field of the longest longitudinal optical waves, which may lie higher, or in a gap. Without that field a gap among the optical bands can also close, and a mode in it then isn't listed.", "local_modes": [{"r²SCAN_wavenumber_cm⁻¹": 2279, "degeneracy": 1, "lies": "107% above the host's phonon bands", "motion": "It mainly stretches Si#3–H#1.", "shares_of_its_kinetic_energy": {"H#1": 0.97, "Si#3": 0.03}, "moves_for_a_longest_of_1": {"H#1": "0.61 -0.74 0.26"}, "changes_of_bonds_with_those_moves": {"H#1–Si#3": 1.03, "H#1–F#2": 0.44}, "direction_of_H#1's_move": "75° from the c axis", "isotopes_in_r²SCAN": [{"change": "D in place of H at H#1", "wavenumber_cm⁻¹": 1638, "shift_cm⁻¹": -640.8, "ratio_of_H's_to_D's": 1.391}, {"change": "³⁰Si in place of ²⁸Si at Si#3", "wavenumber_cm⁻¹": 2277, "shift_cm⁻¹": -2.3}], "anharmonic_in_r²SCAN": {"fundamental_cm⁻¹": 2217, "change_from_the_harmonic_%": -2.7, "first_overtone_cm⁻¹": 4374, "fundamental_with_D_cm⁻¹": 1606, "ratio_of_H's_to_D's": 1.38, "change_in_Si#3–H#1_in_Å_and_energy_in_eV": ["-0.313 1.513", "-0.157 0.291", "0.000 0.000", "0.157 0.183", "0.313 0.599", "0.470 1.122"]}, "by_method_cm⁻¹": {"r²SCAN": 2279, "HSE06": 2313, "PBEsol": 2135, "RPBE": 2224, "r²SCAN in the larger cell": 2273}, "methods'_range_as_%_of_their_mean": 7.9}, {"r²SCAN_wavenumber_cm⁻¹": 1344, "degeneracy": 1, "lies": "22% above the host's phonon bands", "motion": "H#1 moves across its bond to Si#3: a bend, or wag.", "shares_of_its_kinetic_energy": {"H#1": 0.95, "F#2": 0.02, "O#7": 0.02}, "moves_for_a_longest_of_1": {"H#1": "0.70 0.36 -0.62"}, "changes_of_bonds_with_those_moves": {"H#1–F#2": 0.94}, "direction_of_H#1's_move": "52° from the c axis", "isotopes_in_r²SCAN": [{"change": "D in place of H at H#1", "no_value": "It then mixes with other modes, or no longer counts as local."}, {"change": "¹⁸O in place of ¹⁶O at O#7", "wavenumber_cm⁻¹": 1343, "shift_cm⁻¹": -1.5}], "by_method_cm⁻¹": {"r²SCAN": 1344, "HSE06": 1353, "PBEsol": 1261, "RPBE": 1292, "r²SCAN in the larger cell": 1341}, "methods'_range_as_%_of_their_mean": 7.0}, {"r²SCAN_wavenumber_cm⁻¹": 831, "degeneracy": 1, "lies": "in the gap between the host's phonon bands, from 676 to 869 cm⁻¹", "motion": "H#1 moves across its bond to Si#3: a bend, or wag.", "shares_of_its_kinetic_energy": {"H#1": 0.49, "O#7": 0.18, "Si#3": 0.16}, "moves_for_a_longest_of_1": {"H#1": "0.38 0.61 0.70", "Si#3": "-0.09 -0.04 -0.04", "O#7": "0.12 0.06 -0.07"}, "direction_of_H#1's_move": "46° from the c axis", "isotopes_in_r²SCAN": [{"change": "D in place of H at H#1", "no_value": "It then mixes with other modes, or no longer counts as local."}], "by_method_cm⁻¹": {"r²SCAN": 831, "HSE06": 824, "PBEsol": 794, "RPBE": 807, "r²SCAN in the larger cell": 818}, "methods'_range_as_%_of_their_mean": 4.6}, {"r²SCAN_wavenumber_cm⁻¹": 782, "degeneracy": 1, "lies": "in the gap between the host's phonon bands, from 676 to 869 cm⁻¹", "shares_of_its_kinetic_energy": {"O#7": 0.28, "H#1": 0.24, "Si#3": 0.18, "O#8": 0.17}, "moves_for_a_longest_of_1": {"H#1": "0.30 0.47 0.83", "Si#3": "0.13 0.01 -0.10", "O#7": "-0.17 -0.02 0.21", "O#8": "-0.18 0.02 -0.11"}, "changes_of_bonds_with_those_moves": {"F#2–Si#3": 0.12}, "direction_of_H#1's_move": "34° from the c axis", "isotopes_in_r²SCAN": [{"change": "D in place of H at H#1", "no_value": "It then mixes with other modes, or no longer counts as local."}]}], "light_atoms_in_r²SCAN": [{"atom": "H#1", "neighbours_Å": {"Si#3": 1.464}, "principal_axes": [{"axis": "-0.61 0.74 -0.26", "force_constant_eV/Å²": 18.7, "own_wavenumber_cm⁻¹": 2245, "quartiles_cm⁻¹": [2280, 2280, 2280]}, {"axis": "0.70 0.36 -0.62", "force_constant_eV/Å²": 6.43, "own_wavenumber_cm⁻¹": 1317, "quartiles_cm⁻¹": [1340, 1340, 1340]}, {"axis": "0.37 0.57 0.74", "force_constant_eV/Å²": 2.04, "own_wavenumber_cm⁻¹": 742, "quartiles_cm⁻¹": [780, 830, 830]}], "harmonic_zero_point_energy_saved_by_D_meV": 76}, {"atom": "F#2", "neighbours_Å": {"Si#3": 1.979, "H#1": 2.045, "Zr#4": 2.277, "Zr#5": 2.28, "O#6": 2.378}, "principal_axes": [{"axis": "-0.88 0.22 0.43", "force_constant_eV/Å²": 11.7, "own_wavenumber_cm⁻¹": 409, "quartiles_cm⁻¹": [220, 310, 410]}, {"axis": "-0.22 -0.97 0.05", "force_constant_eV/Å²": 8.33, "own_wavenumber_cm⁻¹": 345, "quartiles_cm⁻¹": [240, 310, 380]}, {"axis": "0.43 -0.05 0.90", "force_constant_eV/Å²": 6.05, "own_wavenumber_cm⁻¹": 294, "quartiles_cm⁻¹": [170, 240, 320]}]}], "bonds_by_method_Å": {"H#1–Si#3": {"r²SCAN": 1.464, "HSE06": 1.462, "PBEsol": 1.493, "RPBE": 1.475, "r²SCAN in the larger cell": 1.465}, "F#2–Si#3": {"r²SCAN": 1.979, "HSE06": 1.977, "PBEsol": 1.97, "RPBE": 1.962, "r²SCAN in the larger cell": 1.979}}, "host_crystal": {"primitive_cell_Å": ["3.3114 3.3114 2.9940", "-3.3114 -3.3114 2.9940", "3.3114 -3.3114 -2.9940"], "supercell_matrices": {"96 sites": [[2, 0, 0], [0, 2, 0], [0, 0, 2]]}}, "run_times": ["r²SCAN relaxation, force constants and local modes, in VASP, in the small cell (97 atoms): 6,854 s on 32 vCPUs (AMD EPYC).", "HSE06 relaxation and displacements, in VASP, in the small cell (97 atoms): 11,371 s on 32 vCPUs (AMD EPYC).", "PBEsol relaxation and displacements, in VASP, in the small cell (97 atoms): 2,208 s on 16 vCPUs (AMD EPYC).", "RPBE relaxation and displacements, in VASP, in the small cell (97 atoms): 2,500 s on 16 vCPUs (AMD EPYC).", "r²SCAN relaxation and displacements, in VASP, in the main cell (181 atoms): 13,993 s on 32 vCPUs (AMD EPYC).", "r²SCAN single point at another spin, in VASP, in the small cell (97 atoms): 415 s on 16 vCPUs (AMD EPYC)."]}